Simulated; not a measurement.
{"property": "nucleation of a metal on a surface: a small cluster, flat against heaped", "metal": "Ag", "atoms": 5, "substrate": "Ru(0001)", "series": ["Ag clusters on Ru(0001), by the number of atoms", "Clusters of 5 atoms on Ru(0001), by the metal", "Clusters of 5 Ag atoms, by the substrate"], "slab": "The slab was cut from the bulk crystal, and its lowest 32 atoms are held. Its cell has 64 atoms.", "method": "Plane-wave PAW DFT, with a dipole correction, a 3×3 k-mesh and 0.15 eV of Gaussian smearing, from which the energies are extrapolated to none. r²SCAN+rVV10 (cutoff 450 eV) chose the structures. RPBE (420 eV) and PBEsol (420 eV) relaxed those again wherever they give a value, with no wider search. Each of these has its own lattice constant, with r²SCAN+rVV10's c/a. In the DFT code each final energy had a search for lower electronic states with collinear spins, which doesn't try every magnetic order. There is no spin–orbit, zero-point or thermal term, and no vibrations were calculated. The free atom is in each method's lowest state, which needn't be the real atom's.", "search": "The learned potentials PET-MAD-S v1.6.0 and PET-OMat-S v1.0.0 (with D3) relaxed 200 random, grown and altered starts, and any that split or came within 4.3 Å of its periodic image was dropped. r²SCAN+rVV10 at 450 eV on a 2×2 k-mesh shifted off Γ began to relax 22 of their low structures, and went on with 7, of which 3 had the full settings. A potential also chose some of the relaxations' steps, but every structure here ends on DFT's own forces (at most 0.06 eV/Å, or 0.08 in the other relaxed methods).", "definitions": "A cluster is heaped if an atom sits on top of others, or stands over 1.2 Å above one and clearly further from the slab, so an upright one counts. Any other is called flat, and can be tilted, puckered or even three-dimensional. Either may be a saddle. One under which a bond of the slab has parted counts apart, as reacted. Reactions, alloying and defects weren't searched for. But for their difference, the energies are of the lower of flat and heaped, and a positive binding is a gain.", "known_errors": "This method missed our own marks against measurements. In r²SCAN+rVV10, dimers' binding on metals had a median error of 47% (0.09 eV; always guessing the measured median gives 34%), too strong in 6 of 14, with the right sign in 10 of 11 changes over 0.1 eV. Lone atoms' binding, nearly all on metals, had a median error of 26% (0.53 eV; always guessing the measured median gives 15%), too strong in 21 of 26, with the right sign in 48 of 62 changes over 0.1 eV. Whether the flat cluster of six is the lower gave the observed wetting in 50 of 59 pairs, and wrongly said 'wets' in 9 and 'does not wet' in 0, while guessing that metals alone are wetted gets 50. No nitride, silica or passivated face was among these. A search of twice the effort from another seed, on 25 random pairs of this sort, ended over 0.1 eV lower for 8 of 129 structures and as much higher for 1 (by at most 1.2 eV, or 11% of that one's binding against free atoms). It found 6 forms that the first hadn't, and missed 3. With a denser mesh (and a metal one layer thicker) or a wider sheet, the binding per atom of 12 clusters of four against free atoms moved by at most 0.09 eV (2%). Heaped less flat moved by at most 0.11 eV (10% of its mean size), but for one case whose new search missed the lowest heap, by 2.0 eV.", "doubts": ["Some of these results are doubtful; see the notes after them."], "energies_eV": {"heaped less flat, for the whole cluster (positive if flat is lower)": {"r²SCAN+rVV10": 0.73, "RPBE": 0.49, "PBEsol": 0.7}, "binding per atom, against lone adatoms": {"r²SCAN+rVV10": 0.17, "RPBE": 0.05, "PBEsol": 0.17}, "binding of the last atom, against a lone adatom": {"r²SCAN+rVV10": 0.29, "RPBE": 0.09, "PBEsol": 0.28}, "energy per atom over the bulk metal": {"r²SCAN+rVV10": -0.01, "RPBE": -0.17, "PBEsol": -0.04}, "binding per atom, against free atoms": {"r²SCAN+rVV10": 3.18, "RPBE": 2.19, "PBEsol": 3.13}, "binding against two clusters, of 3 and 2 atoms": {"r²SCAN+rVV10": 0.39, "RPBE": 0.11, "PBEsol": 0.38}}, "agreement_on_the_sign": {"heaped less flat, for the whole cluster (positive if flat is lower)": "all 3 methods agree", "binding per atom, against lone adatoms": "all 3 methods agree"}, "structures_in_r²SCAN+rVV10": {"surface_cell_ang": [[10.79, 0.0], [5.39, 9.34]], "flat": {"shape": "planar", "raised_atoms": 0, "distances_between_neighbours_ang": [2.82, 2.82, 2.83, 2.84, 2.84, 2.87, 2.87], "each_atom's_nearest_in_the_slab_ang": ["Ru 2.76, Ru 2.79, Ru 2.84", "Ru 2.76, Ru 2.79, Ru 2.84", "Ru 2.80, Ru 2.80, Ru 2.86", "Ru 2.72, Ru 2.79, Ru 2.81", "Ru 2.72, Ru 2.80, Ru 2.81"], "heights_over_the_clean_slab's_highest_atom_but_H_ang": [2.32, 2.32, 2.35, 2.28, 2.28], "largest_move_of_a_slab_atom_but_H_ang": 0.03, "bader_charge_e": -0.04, "atoms'_Hirshfeld_moments_muB": [0.0, 0.0, 0.0, 0.0, 0.0], "moment_of_the_cell_muB": 0.0, "work_function_eV": 4.05, "binding_within_the_cluster_lifted_off_and_frozen_eV": 6.66, "binding_of_that_frozen_cluster_to_the_slab_eV": 9.26, "distance_to_its_periodic_image_ang": 5.2, "atoms_from_its_middle_ang": ["Ag -0.58 1.97 0.01", "Ag -1.99 -0.48 0.01", "Ag 0.88 -0.51 0.04", "Ag 2.26 1.95 -0.03", "Ag -0.56 -2.93 -0.03"], "nearest_slab_atoms_ang": ["Ru -0.54 -4.38 -2.32", "Ru 3.53 2.66 -2.32", "Ru -1.90 2.66 -2.31", "Ru -3.26 0.32 -2.31", "Ru -1.92 -2.04 -2.30", "Ru 0.81 2.68 -2.30", "Ru 2.18 0.30 -2.30", "Ru 0.83 -2.04 -2.30", "Ru -0.55 0.32 -2.30"]}, "heaped": {"shape": "three-dimensional", "raised_atoms": 1, "distances_between_neighbours_ang": [2.76, 2.76, 2.76, 2.76, 2.85, 2.86, 2.91, 2.91], "each_atom's_nearest_in_the_slab_ang": ["Ru 2.76, Ru 2.77, Ru 2.85", "Ru 2.75, Ru 2.77, Ru 2.84", "Ru 4.41", "Ru 2.75, Ru 2.77, Ru 2.84", "Ru 2.76, Ru 2.77, Ru 2.85"], "heights_over_the_clean_slab's_highest_atom_but_H_ang": [2.3, 2.29, 4.16, 2.29, 2.3], "largest_move_of_a_slab_atom_but_H_ang": 0.04, "bader_charge_e": -0.02, "atoms'_Hirshfeld_moments_muB": [0.0, 0.0, 0.0, 0.0, 0.0], "moment_of_the_cell_muB": 0.0, "work_function_eV": 4.26, "binding_within_the_cluster_lifted_off_and_frozen_eV": 6.21, "binding_of_that_frozen_cluster_to_the_slab_eV": 8.98, "distance_to_its_periodic_image_ang": 6.9, "atoms_from_its_middle_ang": ["Ag -0.55 -1.97 -0.37", "Ag 0.55 1.96 -0.38", "Ag 0.00 0.00 1.49", "Ag 1.97 -0.51 -0.38", "Ag -1.98 0.51 -0.37"], "nearest_slab_atoms_ang": ["Ru 0.69 -1.18 -2.71", "Ru -0.68 1.18 -2.71", "Ru 0.68 3.52 -2.66", "Ru 3.39 -1.17 -2.66", "Ru -3.37 1.17 -2.67", "Ru -0.67 -3.51 -2.67", "Ru 2.04 1.18 -2.67", "Ru -2.03 -1.17 -2.66"]}}, "lone_adatom": {"binding_against_the_free_atom_eV": {"r²SCAN+rVV10": 3.01, "RPBE": 2.14, "PBEsol": 2.95}, "in_r²SCAN+rVV10": {"each_atom's_nearest_in_the_slab_ang": ["Ru 2.73, Ru 2.73, Ru 2.73"], "heights_over_the_clean_slab's_highest_atom_but_H_ang": [2.23], "largest_move_of_a_slab_atom_but_H_ang": 0.02, "bader_charge_e": 0.04, "atoms'_Hirshfeld_moments_muB": [0.0], "moment_of_the_cell_muB": 0.0, "work_function_eV": 4.66}}, "free_atom's_unpaired_electrons": {"r²SCAN+rVV10": 1.0, "RPBE": 1.0, "PBEsol": 1.0}, "bulk_metal_cohesive_energy_eV": {"r²SCAN+rVV10": 3.17, "RPBE": 2.02, "PBEsol": 3.09}, "clean_slab_in_r²SCAN+rVV10": {"work_function_eV": 5.15}, "other_runs": "Those of the lone adatom, the clean slab and the other references are in this pair's record of two atoms, and each smaller cluster's in its own.", "notes_on_the_results": {"doubts": ["The program questioned the state or energy of the lone adatom in r²SCAN+rVV10 (unconfirmed_nonmagnetic_state), the flat cluster of 4 in r²SCAN+rVV10 (unconfirmed_nonmagnetic_state), the heaped cluster of 4 in r²SCAN+rVV10 (unconfirmed_nonmagnetic_state), the flat cluster in r²SCAN+rVV10 (unconfirmed_nonmagnetic_state) and the heaped cluster in r²SCAN+rVV10 (unconfirmed_nonmagnetic_state)."]}, "run_times": ["search for a cluster's structures on the learned potential PET-MAD-S v1.6.0 (69 atoms): 316 s on 8 vCPUs (AMD EPYC).", "search for a cluster's structures on the learned potential PET-OMat-S v1.0.0 (69 atoms): 216 s on 8 vCPUs (AMD EPYC).", "r²SCAN+rVV10 points of a first look at a cluster (first steps chosen on PET-MAD-S v1.6.0, corrected to them), in the DFT code, 10 runs (69 atoms): 69 to 140 s each on 8 vCPUs (AMD EPYC, Intel Xeon).", "r²SCAN+rVV10 points of a first look at a cluster (first steps chosen on PET-OMat-S v1.0.0, corrected to them), in the DFT code, 12 runs (69 atoms): 62 to 150 s each on 8 vCPUs (AMD EPYC).", "r²SCAN+rVV10 points that relax a cluster, with the search for lower states (first steps chosen on PET-MAD-S v1.6.0, corrected to them), in the DFT code, 2 runs (69 atoms): 1,671 to 2,043 s each on 16 vCPUs (AMD EPYC).", "r²SCAN+rVV10 points that relax a cluster, with the search for lower states (first steps chosen on PET-OMat-S v1.0.0, corrected to them), in the DFT code (69 atoms): 1,235 s on 16 vCPUs (AMD EPYC).", "RPBE points that relax a cluster, with the search for lower states (first steps chosen on PET-MAD-S v1.6.0, corrected to them), in the DFT code (69 atoms): 347 s on 16 vCPUs (Intel Xeon).", "PBEsol points that relax a cluster, with the search for lower states (first steps chosen on PET-MAD-S v1.6.0, corrected to them), in the DFT code (69 atoms): 337 s on 16 vCPUs (Intel Xeon).", "r²SCAN+rVV10 single points of a cluster lifted off its slab, with the search for lower states, in the DFT code, 2 runs (5 atoms): 85 to 88 s each on 8 vCPUs (AMD EPYC).", "RPBE points that relax a cluster, with the search for lower states (first steps chosen on PET-OMat-S v1.0.0, corrected to them), in the DFT code (69 atoms): 268 s on 16 vCPUs (AMD EPYC).", "PBEsol points that relax a cluster, with the search for lower states (first steps chosen on PET-OMat-S v1.0.0, corrected to them), in the DFT code (69 atoms): 331 s on 16 vCPUs (AMD EPYC)."]}